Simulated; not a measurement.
{"formula": "Ti4RhBi2", "space_group": "I4/mcm", "property": "Bader charges", "method": {"name": "r²SCAN, with Bader's analysis of the density", "program": "our DFT code", "known_error": "In our tests on over 100 crystals, our DFT code's and VASP's mean charges of an element differed by 0.01 e in the median, and by about 0.3 e at most, in perchlorates, where our DFT code's match a calculation with all the electrons."}, "notes": ["A Bader charge is not an oxidation state: in a salt it's usually smaller, and in an alloy it also counts how the atoms share the space.", "Our own script averages the atoms' charges, and gives any maximum of the density on a bond between two like atoms of a non-metal or metalloid to those atoms.", "Electrons between the atoms, as in an electride, count as an atom's unless the density has a maximum there.", "The values leave out spin–orbit coupling.", "The remaining notes are on the crystal's structure and ground state.", "r²SCAN can give a metal moments that are too large, or that the real one lacks, and can choose the wrong order."], "structure": {"cell": {"a": 10.615, "c": 5.049}, "sites": [["Ti", "16k", 0.0854, 0.2001, 0], ["Rh", "4a", 0, 0, 0.25], ["Bi", "8h", 0.1405, 0.6405, 0]], "relaxed_in": "r²SCAN", "starting_structure": "a guess, made by putting other elements into another crystal's structure, and relaxing or resizing it with learned potentials"}, "values": {"mean_charges_e": {"Ti": 1.12, "Rh": -1.97, "Bi": -1.25}, "mean_basin_volumes_Å3": {"Ti": 12.7, "Rh": 21.7, "Bi": 34.9}}, "ground_state": {"method": "r²SCAN", "program": "our DFT code", "energy_above_hull_meV_per_atom": 22, "magnetic_order": "antiferromagnetic"}, "run_times": {"this_property": ["Our DFT code, r²SCAN single point with Bader charges (28 atoms, 160 k-points, spin-polarised): 69 s on 16 vCPUs (AMD EPYC)."]}}